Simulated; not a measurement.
{"material": "amorphous Si₇₀Sc₃₀ oxynitride with 6% N", "family": "silicate, aluminate and oxynitride glasses", "design": {"Al": 0, "Mg": 0, "Sr": 0, "La": 0, "Y": 0, "Sc": 30, "Ta": 0, "Ti": 0, "nitrogen": 6}, "nominal_atomic_percent": {"Si": 25.04, "Sc": 10.73, "O": 60.38, "N": 3.85}, "method": "One small cell of this glass, which a learned potential quenched from the melt. r²SCAN in the DFT code relaxed the atoms without spin, in a cell whose volume the potential had set, and HSE06 was run on the result. A gap lies between a cell's highest filled and lowest empty levels at Γ, so tail and defect states count. The formation energy is from the elements' crystals and O₂ and N₂ molecules, with no correction. The quench is many orders of magnitude faster than any real melt's, and the glass has no hydrogen or pores, so a deposited film may be denser or lighter. This composition may crystallise, unmix or lose nitrogen when it is really melted.", "check_against_measurements": "None of these values has been checked against measurements.", "atoms_in_the_cell": {"N": 3, "O": 49, "Sc": 9, "Si": 20}, "shows_crystalline_order": false, "formation_energy_ev_per_atom": -2.998, "r2scan_gap_ev": 3.526, "hse06_gap_ev": 4.741, "relaxation": {"converged": true, "steps": 10, "energy_change_ev": -0.125, "largest_force_left_ev_per_angstrom": 0.02}, "structure_from_the_learned_potential": {"cubic_cell_side_angstrom": 10.367, "positions_angstrom": {"N": [[9.273, 7.278, 4.742], [9.506, 1.91, 4.182], [1.244, 4.172, 9.803]], "O": [[3.001, 8.622, 1.531], [4.219, 2.135, 8.355], [6.748, 8.228, 5.629], [4.626, 7.932, 9.918], [9.588, 5.682, 9.191], [3.401, 7.256, 5.469], [5.444, 9.969, 1.215], [0.401, 8.79, 9.032], [0.73, 2.021, 1.118], [5.502, 6.011, 4.344], [1.005, 7.589, 3.045], [8.913, 8.537, 7.15], [9.205, 1.613, 7.037], [7.811, 0.275, 2.504], [5.531, 2.742, 0.607], [2.187, 2.483, 4.187], [5.79, 0.208, 6.556], [7.342, 2.667, 5.592], [8.225, 7.92, 9.58], [8.758, 0.026, 9.104], [3.4, 4.136, 1.054], [1.19, 8.497, 5.594], [5.916, 4.333, 6.901], [9.73, 3.939, 6.028], [7.977, 10.337, 5.085], [10.086, 9.715, 3.658], [1.808, 6.294, 0.882], [2.571, 0.43, 7.072], [5.674, 9.931, 3.897], [7.013, 1.84, 8.688], [2.884, 7.957, 7.852], [6.881, 8.132, 2.337], [6.961, 5.562, 9.098], [5.677, 5.371, 1.284], [5.255, 6.783, 7.612], [0.163, 4.561, 2.737], [8.409, 6.0, 1.024], [7.777, 6.173, 6.708], [1.265, 6.135, 6.842], [3.178, 4.803, 4.971], [9.552, 2.579, 9.376], [5.119, 3.513, 3.054], [1.634, 1.632, 8.982], [2.251, 3.147, 6.806], [3.605, 10.274, 9.917], [4.508, 2.637, 5.514], [7.77, 4.82, 3.753], [3.398, 5.73, 9.196], [3.393, 6.49, 2.952]], "Sc": [[5.336, 1.293, 9.862], [5.838, 2.165, 6.946], [0.689, 2.599, 3.009], [10.28, 5.247, 0.885], [9.515, 5.222, 4.385], [0.348, 4.725, 7.774], [6.071, 4.031, 4.681], [2.029, 9.781, 8.645], [6.843, 6.204, 2.561]], "Si": [[6.454, 5.678, 7.549], [4.088, 7.086, 8.647], [9.203, 8.887, 8.701], [2.289, 7.29, 2.141], [2.112, 7.429, 6.414], [3.917, 6.14, 4.443], [8.201, 6.315, 9.793], [8.602, 1.516, 8.544], [2.739, 1.873, 7.732], [0.178, 8.304, 4.303], [8.845, 0.403, 3.797], [2.59, 5.022, 0.015], [6.489, 9.657, 2.508], [8.954, 2.498, 5.675], [4.176, 9.135, 0.538], [8.196, 7.609, 6.016], [6.458, 9.799, 5.345], [3.042, 3.225, 5.292], [4.988, 3.946, 1.524], [0.725, 2.558, 9.992]]}}, "structure_relaxed_by_dft": {"cubic_cell_side_angstrom": 10.367, "positions_angstrom": {"N": [[9.267, 7.277, 4.737], [9.483, 1.921, 4.166], [1.239, 4.163, 9.816]], "O": [[3.034, 8.616, 1.577], [4.235, 2.155, 8.401], [6.728, 8.244, 5.625], [4.583, 7.912, 9.948], [9.621, 5.674, 9.139], [3.422, 7.296, 5.435], [5.46, 9.983, 1.181], [0.406, 8.82, 8.991], [0.727, 1.984, 1.13], [5.52, 5.998, 4.31], [1.009, 7.58, 3.054], [8.915, 8.57, 7.115], [9.204, 1.608, 7.041], [7.829, 0.246, 2.475], [5.533, 2.69, 0.694], [2.12, 2.567, 4.249], [5.796, 0.233, 6.543], [7.339, 2.663, 5.61], [8.24, 7.894, 9.529], [8.734, 0.019, 9.099], [3.395, 4.107, 1.059], [1.182, 8.498, 5.604], [5.893, 4.358, 6.878], [9.721, 3.945, 6.02], [7.966, 10.325, 5.06], [10.097, 9.724, 3.656], [1.822, 6.292, 0.891], [2.607, 0.456, 7.093], [5.679, 9.944, 3.87], [7.021, 1.871, 8.693], [2.884, 7.955, 7.845], [6.838, 8.123, 2.307], [6.981, 5.531, 9.076], [5.674, 5.336, 1.286], [5.264, 6.8, 7.639], [0.132, 4.552, 2.711], [8.427, 5.981, 0.97], [7.761, 6.201, 6.696], [1.292, 6.131, 6.807], [3.207, 4.828, 5.035], [9.574, 2.561, 9.378], [5.046, 3.51, 3.105], [1.657, 1.629, 9.009], [2.244, 3.171, 6.864], [3.603, 10.278, 9.931], [4.478, 2.611, 5.556], [7.751, 4.811, 3.737], [3.4, 5.709, 9.188], [3.383, 6.429, 2.953]], "Sc": [[5.369, 1.305, 9.886], [5.829, 2.178, 6.953], [0.68, 2.602, 3.009], [10.285, 5.267, 0.883], [9.481, 5.218, 4.374], [0.384, 4.712, 7.736], [6.079, 4.02, 4.676], [2.046, 9.802, 8.64], [6.837, 6.201, 2.544]], "Si": [[6.454, 5.678, 7.539], [4.078, 7.081, 8.656], [9.201, 8.892, 8.67], [2.311, 7.281, 2.16], [2.134, 7.439, 6.39], [3.94, 6.135, 4.445], [8.231, 6.293, 9.738], [8.599, 1.518, 8.545], [2.761, 1.897, 7.766], [0.17, 8.307, 4.303], [8.838, 0.403, 3.784], [2.593, 5.004, 0.025], [6.496, 9.649, 2.49], [8.946, 2.486, 5.677], [4.175, 9.145, 0.553], [8.18, 7.631, 6.006], [6.434, 9.814, 5.329], [3.034, 3.253, 5.334], [4.968, 3.926, 1.573], [0.732, 2.537, 10.019]]}}, "run_times": ["a learned potential's quench at 7 K/ps in LAMMPS, 4 melts to a run, 4 runs (397 to 400 atoms): 2,859 to 3,387 s each on 4 vCPUs (AMD EPYC).", "a learned potential's quench of 6 small cells in LAMMPS (81 atoms): 245 s on 4 vCPUs (AMD EPYC).", "r²SCAN relaxation, 6 runs (81 atoms): 31 to 70 s each on 16 vCPUs (Intel Xeon).", "r²SCAN single point, 6 runs (81 atoms): 9 to 18 s each on 16 vCPUs (Intel Xeon).", "HSE06 single point, 6 runs (81 atoms): 18 to 40 s each on 16 vCPUs (Intel Xeon)."]}